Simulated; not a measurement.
{"series": "Adsorption of compounds of Ru on amorphous Si₃N₄ with 4.3 NH₂ and 4.3 NH per nm²", "what_changes": "the ligands", "about": "These values are gathered from the members' own records, and the series may have further members that aren't given here. A pair of members is compared in the methods that have both. The methods disagree on it if two put it in opposite orders, each by more than any stated margin, and it's otherwise too close to tell if one is within that margin. Signs are counted likewise. A percentage is null where the mean size is within the margin. Agreement between methods doesn't show that they're right.", "quantities": [{"quantity": "adsorption energy, in eV", "methods_and_checks": ["Plane-wave PAW DFT, with one adsorbate in a periodic slab's cell. A learned potential proposed the poses, r²SCAN+rVV10 relaxed the best, and the other functionals took its lowest structure, which they relaxed again on metals and left as it was elsewhere, so another form may be lower in them. Each value is for the lowest structure found in which the adsorbate stays whole, counted from the clean slab and the free adsorbate, and is negative for binding. A member that reacted in every start, or in effect in its lowest structure, is missing. Reactions weren't searched for and no barrier was calculated, so a member with no remark on a lower product may be only metastable too. Members can also differ in their cell, as each one's coverage shows, and unlike surfaces in their slab's thickness and in how fully they're ended."], "members": [{"member": "RuCp2", "note": "0.9 per nm²; no bond to the surface; counted from a metastable form of the clean slab; its class is unchecked against measurements", "r²SCAN+rVV10": -0.79, "rev-vdW-DF2": -0.67, "RPBE-D3": -0.8, "HSE06-D3": -0.87, "ωB97M-V": -0.87}, {"member": "Ru(chd)(CO)3", "note": "0.9 per nm²; no bond to the surface; counted from a metastable form of the clean slab; its class is unchecked against measurements", "r²SCAN+rVV10": -0.8, "rev-vdW-DF2": -0.69, "RPBE-D3": -0.81, "HSE06-D3": -0.9, "ωB97M-V": -0.86}, {"member": "RuCpEt(CO)2", "note": "0.9 per nm²; no bond to the surface; counted from a metastable form of the clean slab; the search also met a lower product of a reaction, at -1.04 eV in r²SCAN+rVV10; its class is unchecked against measurements", "r²SCAN+rVV10": -0.82, "rev-vdW-DF2": -0.71, "RPBE-D3": -0.81, "HSE06-D3": -0.91, "ωB97M-V": -0.87}, {"member": "Ru(dmbd)(CO)3", "note": "0.9 per nm²; no bond to the surface; counted from a metastable form of the clean slab; its class is unchecked against measurements", "r²SCAN+rVV10": -0.74, "rev-vdW-DF2": -0.62, "RPBE-D3": -0.74, "HSE06-D3": -0.82, "ωB97M-V": -0.78}, {"member": "Ru(C6H6)(chd)", "note": "0.9 per nm²; no bond to the surface; counted from a metastable form of the clean slab; its class is unchecked against measurements", "r²SCAN+rVV10": -0.91, "rev-vdW-DF2": -0.79, "RPBE-D3": -0.92, "HSE06-D3": -1.03, "ωB97M-V": -1.05}, {"member": "Ru(EtCp)2", "note": "0.9 per nm²; no bond to the surface; counted from a metastable form of the clean slab; its class is unchecked against measurements", "r²SCAN+rVV10": -0.92, "rev-vdW-DF2": -0.81, "RPBE-D3": -0.97, "HSE06-D3": -1.05, "ωB97M-V": -1.06}, {"member": "Ru(EtCp)(dmpd)", "note": "0.9 per nm²; no bond to the surface; counted from a metastable form of the clean slab; its class is unchecked against measurements", "r²SCAN+rVV10": -0.96, "rev-vdW-DF2": -0.84, "RPBE-D3": -0.95, "HSE06-D3": -1.09, "ωB97M-V": -1.09}, {"member": "Ru(acac)3", "note": "0.4 per nm²; no bond to the surface; counted from a metastable form of the clean slab; its class is unchecked against measurements", "r²SCAN+rVV10": -1.12, "rev-vdW-DF2": -0.93, "RPBE-D3": -1.14, "HSE06-D3": -1.26, "ωB97M-V": -1.3}], "agreement": {"margin": 0.05, "all methods": {"on_each_member's_sign": {"agree": 8, "disagree": 0}, "on_each_pair's_order": {"agree": 21, "disagree": 0, "too_close_to_tell": 7}}, "rev-vdW-DF2 against r²SCAN+rVV10": {"on_each_member's_sign": {"agree": 8, "disagree": 0}, "on_each_pair's_order": {"agree": 21, "disagree": 0, "too_close_to_tell": 7}, "mean_difference": 0.125, "mean_absolute_difference_as_percent_of_the_mean_size": 14.2, "mean_absolute_difference_in_changes_between_members_as_percent_of_their_mean_size": 16.2}, "RPBE-D3 against r²SCAN+rVV10": {"on_each_member's_sign": {"agree": 8, "disagree": 0}, "on_each_pair's_order": {"agree": 21, "disagree": 0, "too_close_to_tell": 7}, "mean_difference": -0.01, "mean_absolute_difference_as_percent_of_the_mean_size": 1.7, "mean_absolute_difference_in_changes_between_members_as_percent_of_their_mean_size": 15.2}, "HSE06-D3 against r²SCAN+rVV10": {"on_each_member's_sign": {"agree": 8, "disagree": 0}, "on_each_pair's_order": {"agree": 21, "disagree": 0, "too_close_to_tell": 7}, "mean_difference": -0.109, "mean_absolute_difference_as_percent_of_the_mean_size": 12.3, "mean_absolute_difference_in_changes_between_members_as_percent_of_their_mean_size": 20.5}, "ωB97M-V against r²SCAN+rVV10": {"on_each_member's_sign": {"agree": 8, "disagree": 0}, "on_each_pair's_order": {"agree": 21, "disagree": 0, "too_close_to_tell": 7}, "mean_difference": -0.103, "mean_absolute_difference_as_percent_of_the_mean_size": 11.6, "mean_absolute_difference_in_changes_between_members_as_percent_of_their_mean_size": 43.4}}}]}